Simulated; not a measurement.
{"material": "P4/nmm SnO(001) on Fm-3m SrS(100)", "family": "junctions of semiconductors and insulators", "design": {"substrate": "SrS", "film": "SnO", "fit": 1}, "method": "One abrupt interface between two stoichiometric slabs in vacuum, at 0 K, with the film strained to the substrate. Indices are on the axes of each space group's standard setting. Each crystal was relaxed beforehand in r²SCAN+rVV10 in VASP. The learned potential PET-MAD ranked its faces and endings, and with D3 chose the arrangement, and but for magnetic metals and some other magnets set the film's thinning and inner displacements and each slab's far face, which DFT holds as they are. r²SCAN+rVV10 in our DFT code (PAW, 480 eV, dipole correction) relaxed up to 6 Å on each side of the interface, and the same atoms of each slab alone, for up to three pairs of endings. The values are those of the pair with the highest work of separation less the cost of its two cuts, which is the potential's less what the bare slabs gain in DFT. Band edges are those of the unstrained bulk crystals in HSE06, plus any spin–orbit shift from r²SCAN in VASP, lined up by the atoms' potentials in each slab's middle, and followed to the interface along any field there.", "check_against_measurements": {"summary": "The valence offsets were compared with published measurements on 103 pairs, whatever face was measured, and the conduction offsets on 40, many of them derived from measured gaps. They were 0.91 and 0.93 eV off (root mean square). Half of the valence offsets were within 0.38 eV, but 19 missed by over 1 eV, and the worst by 3.9 eV. Sorted afterwards, those with a face that is said to be made neutral by a partly filled plane, or with a warning of a field, did no better than predicting no change, and those with a gap of over 6 eV were about 1.2 eV off. The work and the dipole are unchecked. About a fifth of the library was added after this comparison: most of its magnets, ordered alloys and semimetals, every crystal of over 24 atoms, and those with Pr, Nd or a noble gas.", "properties": {"valence offset": {"bar": "missed, with a mean error in a change of 0.92 eV, against a bar of 0.35 and 1.76 for predicting no change", "least_change_taken_as_resolved": "0.95 eV"}, "conduction offset": {"bar": "missed, with a mean error in a change of 0.70 eV, against a bar of 0.35 and 1.42 for predicting no change", "least_change_taken_as_resolved": "0.95 eV"}}}, "known_limit": "Our DFT code often warns that a k-mesh, which is shifted off Γ, lacks the crystal's symmetry. For 107 bulk crystals with that warning, the HSE06 gaps were within 0.1 eV of VASP's. Its effect on the slabs is untested.", "warnings": ["Nothing tests how far the two crystals would react in time, or whether this interface could be grown. Other faces, endings or oxygen contents can give very different values."], "caution": "Some of these results are doubtful; see the notes after them.", "substrate": {"formula": "SrS", "space_group": "Fm-3m", "lattice_lengths_A": [6.025, 6.025, 6.025], "face": "(100)", "cells_in_the_ending": 1, "outer_planes_before_relaxing": "SrS, SrS at 3.0 Å", "on_the_relaxed_bare_face": "each element's outermost atom lies at a depth of 0.0 Å for S and 0.0 Å for Sr", "hse06_gap_eV": 3.42, "r2scan_rvv10_gap_without_spin_orbit_coupling_eV": 2.86, "spin_orbit_coupling_included": true, "bare_ionisation_energy_eV": 5.1, "bare_electron_affinity_eV": 1.68}, "film": {"formula": "SnO", "space_group": "P4/nmm", "lattice_lengths_A": [3.797, 3.797, 4.771], "face": "(001)", "cells_in_the_ending": 1, "outer_planes_before_relaxing": "Sn, O₂ at 1.2 Å, Sn at 2.3 Å", "on_the_relaxed_bare_face": "each element's outermost atom lies at a depth of 0.0 Å for Sn and 1.2 Å for O", "note": "The lattice lengths are the unstrained crystal's, and the bare levels the strained film's.", "hse06_gap_eV": 0.24, "r2scan_rvv10_gap_without_spin_orbit_coupling_eV": -0.01, "spin_orbit_coupling_included": true, "bare_ionisation_energy_eV": 4.34, "bare_electron_affinity_eV": 4.1}, "fit": "5 cells of SnO(001) on 4 of SrS(100), with [2-10] along [011], in 72.6 Å² and 148 atoms; the film is strained by +0.4% and +0.4% in the plane and +0.4% along its normal", "values": {"valence_offset_eV": 0.98, "conduction_offset_eV": -2.19, "work_of_separation_J_per_m2": 0.28, "shortest_distance_across_A": 3.58, "interface_dipole_eV": 0.22, "alignment": "straddling (type I), with the lower conduction edge in SnO and the higher valence edge in SnO"}, "standard_errors": {}, "definitions": {"valence_offset_eV": "The film's valence edge less the substrate's.", "conduction_offset_eV": "The film's conduction edge less the substrate's.", "work_of_separation_J_per_m2": "The energy to part the interface into two relaxed slabs, with the film still strained.", "shortest_distance_across_A": "The shortest distance between an atom of the substrate and one of the film.", "interface_dipole_eV": "How far joining raises the film's levels against the substrate's, from where a common vacuum level puts them."}, "search": ["the learned potential PET-MAD, with D3's dispersion, relaxed 32 placings, and has a work of separation of 0.29 J/m² for this one", "SrS ends, before relaxing and in one cell of its face, in SrS, SrS at 3.0 Å", "SnO ends, before relaxing and in one cell of its face, in Sn, O₂ at 1.2 Å, Sn at 2.3 Å"], "other_endings": [], "bonding": "shortest distance across 3.58 Å (Sn–Sr, the film's atom first); contacts within 1.17 times their covalent radii and 0.7 Å of both atoms' shortest: Sn–Sr 1.4 per nm² at 3.58 Å", "structure": {"cell_A": [[8.521, 0.0, 0.0], [0.0, 8.521, 0.0], [0.0, 0.0, 53.76]], "symbols": "Sr S Sr S Sr S Sr S Sr S Sr S Sr S Sr S Sr S Sr S Sr S Sr S Sr S Sr S Sr S Sr S Sr S Sr S Sr S Sr S Sr S Sr S Sr S Sr S Sn O O Sn Sn O O Sn Sn O O Sn Sn O O Sn Sn O O Sn Sn O O Sn Sn O O Sn Sn O O Sn Sn O O Sn Sn O O Sn Sn O O Sn Sn O O Sn Sn O O Sn Sn O O Sn Sn O O Sn Sn O O Sn Sn O O Sn Sn O O Sn Sn O O Sn Sn O O Sn Sn O O Sn Sn O O Sn Sn O O Sn Sn O O Sn Sn O O Sn", "substrate_atoms": 48, "positions_from_the_learned_potential_A": [[2.13, 2.13, 6.8], [0.0, 4.26, 6.75], [0.0, 0.0, 9.74], [2.13, 2.13, 9.75], [2.13, 2.13, 12.76], [0.0, 0.0, 12.76], [0.0, 0.0, 15.77], [2.13, 2.13, 15.77], [2.13, 2.13, 18.81], [8.52, 0.0, 18.76], [0.0, 8.52, 21.75], [2.11, 2.15, 21.75], [2.13, 6.39, 6.8], [0.0, 0.0, 6.75], [0.0, 4.26, 9.74], [2.13, 6.39, 9.75], [2.13, 6.39, 12.76], [-0.0, 4.26, 12.76], [-0.0, 4.26, 15.77], [2.13, 6.39, 15.77], [2.13, 6.39, 18.81], [8.52, 4.26, 18.78], [8.52, 4.26, 21.81], [2.15, 6.41, 21.75], [6.39, 2.13, 6.8], [4.26, 4.26, 6.75], [4.27, 0.0, 9.74], [6.39, 2.13, 9.75], [6.39, 2.13, 12.76], [4.26, -0.0, 12.76], [4.26, -0.0, 15.77], [6.39, 2.13, 15.77], [6.39, 2.13, 18.81], [4.26, 0.0, 18.78], [4.26, 8.52, 21.81], [6.38, 2.11, 21.76], [6.39, 6.39, 6.8], [4.26, 0.0, 6.75], [4.27, 4.26, 9.74], [6.39, 6.39, 9.75], [6.39, 6.39, 12.76], [4.26, 4.26, 12.76], [4.26, 4.26, 15.77], [6.39, 6.39, 15.77], [6.39, 6.39, 18.81], [4.26, 4.26, 18.77], [4.26, 4.26, 21.75], [6.41, 6.37, 21.75], [4.3, 4.32, 47.01], [3.45, 6.03, 45.85], [2.6, 3.47, 45.85], [1.75, 5.18, 44.7], [4.3, 4.32, 42.1], [3.45, 6.02, 40.96], [2.6, 3.47, 40.96], [1.74, 5.17, 39.81], [4.3, 4.32, 37.32], [3.45, 6.02, 36.17], [2.6, 3.47, 36.17], [1.74, 5.17, 35.02], [4.3, 4.32, 32.53], [3.45, 6.02, 31.38], [2.6, 3.47, 31.38], [1.74, 5.17, 30.23], [4.3, 4.33, 27.61], [3.39, 6.01, 26.46], [2.62, 3.4, 26.47], [1.7, 5.14, 25.35], [6.01, 0.92, 47.01], [5.15, 2.62, 45.85], [4.3, 0.06, 45.85], [3.45, 1.77, 44.7], [6.01, 0.91, 42.1], [5.15, 2.61, 40.96], [4.3, 0.06, 40.96], [3.45, 1.76, 39.81], [6.01, 0.91, 37.32], [5.15, 2.61, 36.17], [4.3, 0.06, 36.17], [3.45, 1.76, 35.02], [6.01, 0.91, 32.53], [5.15, 2.61, 31.38], [4.3, 0.06, 31.38], [3.45, 1.76, 30.23], [6.04, 0.94, 27.64], [5.22, 2.64, 26.45], [4.3, 0.07, 26.59], [3.48, 1.72, 25.35], [0.9, 2.62, 47.01], [0.04, 4.32, 45.85], [7.71, 1.77, 45.85], [6.86, 3.47, 44.7], [0.89, 2.61, 42.1], [0.04, 4.32, 40.96], [7.71, 1.76, 40.96], [6.86, 3.47, 39.81], [0.89, 2.61, 37.32], [0.04, 4.32, 36.17], [7.71, 1.76, 36.17], [6.86, 3.47, 35.02], [0.89, 2.61, 32.53], [0.04, 4.32, 31.38], [7.71, 1.76, 31.38], [6.86, 3.47, 30.23], [0.91, 2.58, 27.65], [0.04, 4.32, 26.58], [7.75, 1.77, 26.44], [6.9, 3.5, 25.34], [2.6, 7.73, 47.01], [1.75, 0.92, 45.85], [0.89, 6.88, 45.85], [0.04, 0.06, 44.7], [2.6, 7.73, 42.1], [1.74, 0.91, 40.96], [0.89, 6.87, 40.96], [0.04, 0.06, 39.81], [2.6, 7.73, 37.32], [1.74, 0.91, 36.17], [0.89, 6.87, 36.17], [0.04, 0.06, 35.02], [2.6, 7.73, 32.53], [1.74, 0.91, 31.38], [0.89, 6.87, 31.38], [0.04, 0.06, 30.23], [2.56, 7.71, 27.64], [1.74, 0.87, 26.44], [0.84, 6.87, 26.44], [0.04, 0.06, 25.33], [7.71, 6.03, 47.01], [6.86, 7.73, 45.85], [6.01, 5.18, 45.85], [5.16, 6.88, 44.7], [7.71, 6.02, 42.1], [6.86, 7.73, 40.96], [6.0, 5.17, 40.96], [5.15, 6.87, 39.81], [7.71, 6.02, 37.32], [6.86, 7.73, 36.17], [6.0, 5.17, 36.17], [5.15, 6.87, 35.02], [7.71, 6.02, 32.53], [6.86, 7.73, 31.38], [6.0, 5.17, 31.38], [5.15, 6.87, 30.23], [7.68, 6.06, 27.64], [6.85, 7.78, 26.44], [5.98, 5.24, 26.45], [5.12, 6.93, 25.34]], "relaxed_positions_A": [[2.13, 2.13, 6.8], [0.0, 4.26, 6.75], [0.0, 0.0, 9.74], [2.13, 2.13, 9.75], [2.13, 2.13, 12.76], [0.0, 0.0, 12.76], [0.0, 0.0, 15.77], [2.13, 2.13, 15.77], [2.13, 2.13, 18.79], [8.52, -0.0, 18.76], [0.0, 8.52, 21.73], [2.1, 2.15, 21.78], [2.13, 6.39, 6.8], [0.0, 0.0, 6.75], [0.0, 4.26, 9.74], [2.13, 6.39, 9.75], [2.13, 6.39, 12.76], [0.0, 4.26, 12.76], [0.0, 4.26, 15.77], [2.13, 6.39, 15.77], [2.13, 6.39, 18.79], [8.52, 4.26, 18.79], [8.52, 4.26, 21.78], [2.15, 6.42, 21.78], [6.39, 2.13, 6.8], [4.26, 4.26, 6.75], [4.27, 0.0, 9.74], [6.39, 2.13, 9.75], [6.39, 2.13, 12.76], [4.26, 0.0, 12.76], [4.26, 0.0, 15.77], [6.39, 2.13, 15.77], [6.39, 2.13, 18.79], [4.26, 0.0, 18.79], [4.26, 8.52, 21.78], [6.37, 2.11, 21.79], [6.39, 6.39, 6.8], [4.26, 0.0, 6.75], [4.27, 4.26, 9.74], [6.39, 6.39, 9.75], [6.39, 6.39, 12.76], [4.26, 4.26, 12.76], [4.26, 4.26, 15.77], [6.39, 6.39, 15.77], [6.39, 6.39, 18.79], [4.26, 4.26, 18.78], [4.26, 4.26, 21.72], [6.42, 6.37, 21.78], [4.3, 4.33, 46.88], [3.45, 6.03, 45.72], [2.6, 3.48, 45.72], [1.75, 5.18, 44.57], [4.3, 4.32, 41.97], [3.45, 6.03, 40.82], [2.6, 3.47, 40.82], [1.74, 5.17, 39.67], [4.3, 4.32, 37.18], [3.45, 6.03, 36.03], [2.6, 3.47, 36.04], [1.74, 5.17, 34.89], [4.3, 4.32, 32.4], [3.45, 6.03, 31.25], [2.6, 3.47, 31.25], [1.74, 5.17, 30.1], [4.3, 4.32, 27.6], [3.38, 6.01, 26.46], [2.62, 3.4, 26.47], [1.7, 5.13, 25.34], [6.01, 0.92, 46.88], [5.15, 2.62, 45.72], [4.3, 0.07, 45.72], [3.45, 1.77, 44.57], [6.0, 0.91, 41.97], [5.15, 2.62, 40.82], [4.3, 0.06, 40.82], [3.45, 1.77, 39.67], [6.0, 0.91, 37.18], [5.15, 2.62, 36.03], [4.3, 0.06, 36.04], [3.45, 1.77, 34.89], [6.0, 0.91, 32.4], [5.15, 2.62, 31.25], [4.3, 0.06, 31.25], [3.45, 1.77, 30.1], [6.04, 0.94, 27.63], [5.22, 2.64, 26.46], [4.3, 0.07, 26.59], [3.48, 1.72, 25.34], [0.9, 2.62, 46.88], [0.04, 4.33, 45.72], [7.71, 1.77, 45.72], [6.86, 3.48, 44.57], [0.89, 2.62, 41.97], [0.04, 4.32, 40.82], [7.71, 1.77, 40.82], [6.86, 3.47, 39.67], [0.89, 2.62, 37.18], [0.04, 4.32, 36.03], [7.71, 1.77, 36.04], [6.86, 3.47, 34.89], [0.89, 2.62, 32.4], [0.04, 4.32, 31.25], [7.71, 1.77, 31.25], [6.86, 3.47, 30.1], [0.91, 2.58, 27.63], [0.04, 4.32, 26.59], [7.75, 1.77, 26.43], [6.9, 3.51, 25.33], [2.6, 7.74, 46.88], [1.74, 0.92, 45.72], [0.89, 6.88, 45.72], [0.04, 0.07, 44.57], [2.6, 7.73, 41.97], [1.74, 0.91, 40.82], [0.89, 6.88, 40.82], [0.04, 0.06, 39.67], [2.6, 7.73, 37.18], [1.74, 0.91, 36.03], [0.89, 6.88, 36.04], [0.04, 0.06, 34.89], [2.6, 7.73, 32.4], [1.74, 0.91, 31.25], [0.89, 6.88, 31.25], [0.04, 0.06, 30.1], [2.56, 7.71, 27.63], [1.75, 0.87, 26.43], [0.84, 6.87, 26.43], [0.04, 0.06, 25.31], [7.71, 6.03, 46.88], [6.86, 7.74, 45.72], [6.01, 5.18, 45.72], [5.15, 6.88, 44.57], [7.71, 6.03, 41.97], [6.86, 7.73, 40.82], [6.0, 5.17, 40.82], [5.15, 6.88, 39.67], [7.71, 6.03, 37.18], [6.86, 7.73, 36.03], [6.0, 5.17, 36.04], [5.15, 6.88, 34.89], [7.71, 6.03, 32.4], [6.86, 7.73, 31.25], [6.0, 5.17, 31.25], [5.15, 6.88, 30.1], [7.68, 6.06, 27.63], [6.85, 7.78, 26.43], [5.98, 5.24, 26.45], [5.11, 6.93, 25.33]], "largest_force_eV_per_A": 0.058}, "notes_on_the_results": {"warnings": ["r²SCAN all but closes SnO's gap, so its edges are less sure."]}, "run_times": ["structure search with the learned potential PET-MAD and D3 (148 atoms): 264 s on 16 vCPUs (AMD EPYC).", "r²SCAN+rVV10 potentials and edges of a bulk crystal in our DFT code, 2 runs (2 to 4 atoms): 4 to 7 s each on 16 vCPUs (AMD EPYC, Intel Xeon).", "HSE06 band edges of a bulk crystal in our DFT code, 2 runs (2 to 4 atoms): 4 to 8 s each on 16 vCPUs (AMD EPYC).", "r²SCAN+rVV10 relaxation of a slab in our DFT code, 3 runs (48 to 148 atoms): 33 to 316 s each on 16 vCPUs (Intel Xeon).", "r²SCAN+rVV10 single point of a slab in our DFT code, 3 runs (48 to 148 atoms): 33 to 559 s each on 16 vCPUs (AMD EPYC, Intel Xeon)."]}